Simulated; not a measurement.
{"formula": "Ta2VRu5", "space_group": "Pbam", "property": "plasma frequency and Fermi velocity", "method": {"name": "r²SCAN", "program": "The DFT code and BoltzTraP2 26.3.1", "known_error": "In our tests on 28 metals, its plasma frequencies missed the measured ones by 13% in the median and were mostly too high, most of all in the magnets Fe and FeSn, at 1.7 and 2.6 times the measured."}, "notes": ["BoltzTraP2 interpolated the bands from 2704 irreducible k-points. The sums over the Fermi surface are at 300 K, without spin–orbit coupling. The plasma frequency is Drude's, unscreened. All electrons are taken to have one mean free path λ, which isn't calculated. Correlations that make electrons heavier are left out."], "values": {"plasma_frequency_eV": 3.27, "rms_fermi_velocity_1e5_m_per_s": 4.14, "resistivity_times_mean_free_path_1e-16_ohm_m2": 20.6, "lowest_plasma_frequency_eV": 2.73, "highest_plasma_frequency_eV": 3.51, "resistivity_times_mean_free_path_along_best_axis_1e-16_ohm_m2": 17.9, "resistivity_times_mean_free_path_along_worst_axis_1e-16_ohm_m2": 29.6}, "structure": {"cell": {"a": 5.341, "b": 10.339, "c": 4.228}, "sites": [["Ta", "4g", 0.1522, 0.3589, 0], ["V", "2b", 0, 0, 0.5], ["Ru", "2d", 0, 0.5, 0.5], ["Ru", "4g", 0.1701, 0.1055, 0], ["Ru", "4h", 0.1208, 0.7683, 0.5]], "relaxed_in": "r²SCAN", "starting_structure": "a guess, made by putting other elements into another crystal's structure, and relaxing or resizing it with learned potentials"}, "ground_state": {"method": "r²SCAN", "program": "dft", "energy_above_hull_meV_per_atom": 0, "magnetic_order": "none"}, "notes_on_the_results": {"notes": ["The plasma frequency is 3.51 eV along a, 3.49 along c and 2.73 along b, with a root mean square of 3.27. On their own k-mesh, these sums have 0.35 states per eV and atom at the Fermi level.", "The resistivity times λ is 17.9 × 10⁻¹⁶ Ω m² along c, 17.9 along a and 29.6 along b, with a harmonic mean of 20.6."]}, "run_times": {"this_property": ["r²SCAN single point with band energies, 13 runs (16 atoms, 210 k-points): from 12 s (bands at 72 k-points) to 50 s (bands at 320 k-points) on 16 vCPUs, summing to 7.8 min.", "BoltzTraP2, band interpolation and Boltzmann transport, 5 runs (16 atoms): from 3 s (9 bands, 72 irreducible k-points) to 39 s (11 bands, 2,704 irreducible k-points) on 4 vCPUs, summing to 59 s.", "Together these used 2.1 vCPU-hours."]}}